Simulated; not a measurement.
{"series": "The ideal strength of L1₂ crystals in tension along [1 1 1]", "what_changes": "the crystal", "about": "These values are gathered from the members' own records, and the series may have further members that aren't given here. A pair of members is compared in the methods that have both. The methods disagree on it if two put it in opposite orders, each by more than any stated margin, and it's otherwise too close to tell if one is within that margin. Signs are counted likewise. A percentage is null where the mean size is within the margin. Agreement between methods doesn't show that they're right.", "quantities": [{"quantity": "the peak stress, in GPa", "methods_and_checks": ["The ideal strength is the first peak of the true stress against the engineering strain, along a path that keeps the cell's periodicity and the symmetry that the load leaves. It is an upper bound for a crystal with no defects, and real ones usually fail far below it. Each functional followed its own path in VASP 6.6.1 (a patched build). On the cases calculated so far, the main method missed its check against published measurements, most of them taken from abstracts or at second hand: the limit in tension should be at least the strength of the best whiskers, nanowires and sheets, and was 2.4 times that at the median of 31 axes. But it was over 10% below in 5, mostly fcc metals along [1 1 0], whose measurements are themselves doubtful. Over all, the order was right in 84% of the pairs whose measurements differ by over 30%."], "members": [{"member": "L1₂ Al3Sc", "r2SCAN": 16.2, "PBEsol": 16.2, "RPBE": 13.6}, {"member": "L1₂ Ni3Al", "note": "In PBEsol the path becomes unstable at about 12.0% strain and 28.8 GPa, which is 78% of its highest stress, by a soft phonon at q = (0.5, 0.5, 0.5). Beyond that the crystal would leave this path. It may fail there, or turn into a less symmetric form that carries more, which wasn't followed.", "PBEsol": 36.8, "r2SCAN": 35.6, "RPBE": 29.9}, {"member": "L1₂ Ni3Si", "note": "In r²SCAN the path becomes unstable at about 7.8% strain and 22.3 GPa, which is 65% of its highest stress, by a soft phonon at q = (0.5, 0.5, 0.5). Beyond that the crystal would leave this path. It may fail there, or turn into a less symmetric form that carries more, which wasn't followed.", "r2SCAN": 34.4, "PBEsol": 35.6, "RPBE": 28.5}], "agreement": {"margin": 0.2, "all methods": {"on_each_member's_sign": {"agree": 3, "disagree": 0}, "on_each_pair's_order": {"agree": 3, "disagree": 0}}, "PBEsol against r2SCAN": {"on_each_member's_sign": {"agree": 3, "disagree": 0}, "on_each_pair's_order": {"agree": 3, "disagree": 0}, "mean_difference": 0.8, "mean_absolute_difference_as_percent_of_the_mean_size": 2.8, "mean_absolute_difference_in_changes_between_members_as_percent_of_their_mean_size": 6.2}, "RPBE against r2SCAN": {"on_each_member's_sign": {"agree": 3, "disagree": 0}, "on_each_pair's_order": {"agree": 3, "disagree": 0}, "mean_difference": -4.73, "mean_absolute_difference_as_percent_of_the_mean_size": 16.5, "mean_absolute_difference_in_changes_between_members_as_percent_of_their_mean_size": 17.0}}}, {"quantity": "the strain at the peak, in per cent", "methods_and_checks": ["The ideal strength is the first peak of the true stress against the engineering strain, along a path that keeps the cell's periodicity and the symmetry that the load leaves. It is an upper bound for a crystal with no defects, and real ones usually fail far below it. Each functional followed its own path in VASP 6.6.1 (a patched build). On the cases calculated so far, the main method missed its check against published measurements, most of them taken from abstracts or at second hand: the limit in tension should be at least the strength of the best whiskers, nanowires and sheets, and was 2.4 times that at the median of 31 axes. But it was over 10% below in 5, mostly fcc metals along [1 1 0], whose measurements are themselves doubtful. Over all, the order was right in 84% of the pairs whose measurements differ by over 30%."], "members": [{"member": "L1₂ Al3Sc", "r2SCAN": 20.0, "PBEsol": 27.5, "RPBE": 27.5}, {"member": "L1₂ Ni3Al", "note": "In PBEsol the path becomes unstable at about 12.0% strain and 28.8 GPa, which is 78% of its highest stress, by a soft phonon at q = (0.5, 0.5, 0.5). Beyond that the crystal would leave this path. It may fail there, or turn into a less symmetric form that carries more, which wasn't followed.", "PBEsol": 25.0, "r2SCAN": 22.5, "RPBE": 25.0}, {"member": "L1₂ Ni3Si", "note": "In r²SCAN the path becomes unstable at about 7.8% strain and 22.3 GPa, which is 65% of its highest stress, by a soft phonon at q = (0.5, 0.5, 0.5). Beyond that the crystal would leave this path. It may fail there, or turn into a less symmetric form that carries more, which wasn't followed.", "r2SCAN": 20.0, "PBEsol": 22.5, "RPBE": 22.5}], "agreement": {"margin": 2.0, "all methods": {"on_each_member's_sign": {"agree": 3, "disagree": 0}, "on_each_pair's_order": {"agree": 1, "disagree": 1, "too_close_to_tell": 1}}, "PBEsol against r2SCAN": {"on_each_member's_sign": {"agree": 3, "disagree": 0}, "on_each_pair's_order": {"agree": 1, "disagree": 1, "too_close_to_tell": 1}, "mean_difference": 4.17, "mean_absolute_difference_as_percent_of_the_mean_size": 20.0, "mean_absolute_difference_in_changes_between_members_as_percent_of_their_mean_size": null}, "RPBE against r2SCAN": {"on_each_member's_sign": {"agree": 3, "disagree": 0}, "on_each_pair's_order": {"agree": 1, "disagree": 1, "too_close_to_tell": 1}, "mean_difference": 4.17, "mean_absolute_difference_as_percent_of_the_mean_size": 20.0, "mean_absolute_difference_in_changes_between_members_as_percent_of_their_mean_size": null}}}]}